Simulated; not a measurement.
{"reaction": "Si(CH3)3(OCH3) + Si(NH2)(OSiH3)3 → Si(CH3)3(NH2) + Si(OCH3)(OSiH3)3", "site": "Si(NH2)(OSiH3)3 stands for an amino group on oxide. The surface is silicon oxynitride.", "what": "Exchange. It breaks Si–O and Si–N, and makes Si–N and Si–O.", "about": "In area-selective deposition, unwanted growth often starts at a few sites or flaws of the surface that should stay bare. This is one first reaction at such a site, of a precursor, a fragment of one, an inhibitor, a co-reactant or a by-product. The second reactant is a small molecule that stands for one site of a surface, and its other groups only cap the bonds that would go on into the solid. It's free in the gas, so it lacks the solid's stiffness, crowding and neighbouring sites, and a cap that bends round and binds can set a value or a trend. Each molecule is taken as a monomer, though some dimerise, as many of Al's do. The entropies and rates are those of two free molecules, so they don't give a chance of sticking to a surface. The reaction was listed by rule, so the same pair may react faster in another way, and its molecules may never have been made. A complex may be held by a cap, and needn't be the lowest. Formulas show which atoms were joined at the start, and no multiple bonds.", "method": {"program": "PySCF 2.15.1, in Gaussian basis sets with density fitting. Elements beyond Kr have scalar-relativistic core potentials, and lighter ones no relativity.", "search": "The learned potential OrbMol-v2 searched each molecule's shapes, conformers and spins. It sought the path from random guesses with the bonds half made, and by drawing the free molecules together, and followed each saddle down on both sides. Isomers of one complex are taken to interconvert freely.", "structures": "The lowest few forms of each molecule and the lowest path's saddles were relaxed in ωB97X-D3(BJ), in def2-TZVP with def2-SVP on C and H. So were that path's intermediates, and the reactants' complex and the deepest one where the potential binds them by over 34 kJ/mol, in one whole spin. That functional also gave the harmonic vibrations (by finite differences), the dipoles, the Mayer bond orders and the Hirshfeld charges, whose free atoms are spherical, spin-restricted Hartree–Fock ones.", "energies": "Single points on those structures in def2-TZVPD, with no counterpoise correction. ωB97M-V is the main method, and each molecule has the spin that is lowest in it. Open shells are unrestricted, and so is a singlet saddle, pair's complex or molecule with a partly filled d shell, where ωB97X-D3(BJ) finds that lower. Those states were tested for stability only in that functional, from which the others start. The d⁰ molecules of Cr, Ru and Os were tested too, unless a doubt says otherwise, but are taken as open shells only where all four functionals prefer that by 8 kJ/mol or more, since exact exchange favours it. Other singlet molecules are restricted and untested. r²SCAN has no exact exchange, and usually puts barriers too low. Spin–orbit coupling is left out, but for the levels of free O, OH and halogen atoms, which are from separate first-order PBE0 runs in our DFT code.", "CCSD(T)": "On restricted Hartree–Fock orbitals with a frozen core, in def2-TZVPP, plus MP2's change on going to def2-QZVPP. It isn't extrapolated to a complete basis. Transition metals' outer s and p shells, and the d shells of Ga to Br and In to I, are correlated in these valence bases with no counterpoise correction, which overbinds their saddles and complexes (by up to 26 kJ/mol, or 39%, in a few tests in MP2).", "thermal_terms": "Ideal gases at 1 bar, of rigid rotors with unscaled harmonic vibrations, each in one conformer. The entropy of modes under about 100 cm⁻¹ is damped by Grimme's formula. All the methods share these terms.", "rates": "Transition-state theory from the free reactants over each saddle, with Eckart's tunnelling. That is in series with their meeting, as hard spheres 5 Å across, and with the products' parting, by detailed balance with such a meeting (or for a single product, with its falling apart at kT/h). They're forward rates, in the limit of high pressure, with any complex in a steady state. An error of 10 kJ/mol changes one eightfold at 300 °C. The shared entropies' error can be tenfold too, and isn't in the spread."}, "known_errors": ["Against measurements on small molecules, ωB97M-V missed three of our five marks. Its reaction enthalpies are off by 7 kJ/mol on average (8%) in 27 cases with no transition metal, which passed, and by 20 (24%) in 14 with one, which missed. Its 16 rates of abstraction are off threefold on average, which passed. Its 12 other rates are off twentyfold, and their changes between like cases by 106%, which missed. The worst are its only two of transition metals: Ti(NMe2)4 with NH3 is ten million times too slow, for no known reason, and Fe(CO)4 with H2, which changes spin, 20,000 times too fast. Its 20 activation energies are off by 7 kJ/mol (42%), which missed. In that order CCSD(T), which lacks that Ti case, is off by 6%, 16%, elevenfold, eightfold and 21%. Four more cases have no calculated rate. Nearly all the rates are of silanes and germanes, and none is of Mo, W, Ru, Rh or Ir, nor of an exchange between centres, a silylation, an addition to an oxo or a transfer of O.", "In 47 random cases with a rate, most of them small, a separate search from other random starts gave one over ten times higher in 1 (2%), by 300,000 times, and over ten times lower in 2.", "DFT refines only the potential's lowest saddle for a stage, unless that fails. ", "No site's model was checked against a measurement on a surface. So a small difference between two sites may be chance."], "molecules": {"Si(CH3)3(OCH3)": {"spin": "singlet", "reacting_bonds": ["Si–O 1.66 Å, order 1.12"], "charges_e": ["Si +0.43"], "dipole_D": 1.14, "symmetry_number": 1}, "Si(NH2)(OSiH3)3": {"spin": "singlet", "reacting_bonds": ["Si–N 1.70 Å, order 1.31"], "charges_e": ["Si +0.58"], "dipole_D": 1.16, "symmetry_number": 1}, "Si(CH3)3(NH2)": {"spin": "singlet", "reacting_bonds": ["Si–N 1.73 Å, order 1.15"], "charges_e": ["Si +0.41"], "dipole_D": 0.75, "symmetry_number": 1}, "Si(OCH3)(OSiH3)3": {"spin": "singlet", "reacting_bonds": ["Si–O 1.62 Å, order 1.24"], "charges_e": ["Si +0.60"], "dipole_D": 1.13, "symmetry_number": 1}}, "reaction_enthalpy_at_298_K_kJ_mol": {"ωB97M-V": 2.8, "PW6B95-D3(BJ)": 3.0, "PBE0-D3(BJ)": 3.0, "r²SCAN-D4": 2.4, "CCSD(T)": 0.5, "range": "2.5 kJ/mol, of values near zero", "signs": "too near zero to tell"}, "of_which_zero_point_kJ_mol": -0.3, "reaction_entropy_at_298_K_J_mol_K": 4.6, "ωB97M-V_reaction_free_energy_at_1_bar_kJ_mol": {"100 °C": 1.4, "200 °C": 1.3, "300 °C": 1.3, "400 °C": 1.3}, "paths": [{"whole_spin": "singlet", "tries": 272, "path": "The lowest found. A lower one may exist.", "stages": [{"saddle_between": "the reactants' complex and the products' complex, by descents on the potential, whose saddle is like this one", "imaginary_mode_cm-1": "94i", "enthalpy_over_the_free_reactants_at_298_K_kJ_mol": {"ωB97M-V": 74.1, "PW6B95-D3(BJ)": 69.4, "PBE0-D3(BJ)": 72.1, "r²SCAN-D4": 76.6, "range": "7.2 kJ/mol, 10% of their mean size", "signs": "agree"}, "of_which_zero_point_kJ_mol": 16.1, "entropy_at_298_K_J_mol_K": -263.2, "parting": ["Si–O 1.92 Å, order 0.57", "Si–N 1.82 Å, order 0.88"], "forming": ["Si–N 2.02 Å, order 0.64", "Si–O 1.84 Å, order 0.74"], "charge_on_the_first_reactants_atoms_e": 0.04, "structure_Å": "C 0.00 0.00 0.00; H -0.59 0.90 0.21; H 0.48 0.10 -0.98; H -0.66 -0.88 0.00; O 1.01 -0.18 0.98; Si 0.79 -0.81 2.77; C 1.22 -0.59 4.62; H 2.13 -1.14 4.92; H 1.39 0.48 4.85; H 0.39 -0.93 5.26; C -0.96 -0.09 2.84; H -1.43 -0.38 3.79; H -1.62 -0.43 2.03; H -0.92 1.01 2.81; C 0.73 -2.65 2.43; H 0.04 -3.13 3.14; H 1.71 -3.14 2.56; H 0.38 -2.87 1.41; N 2.72 -0.35 2.38; H 3.12 -1.18 1.94; H 3.30 -0.11 3.18; Si 2.46 0.95 1.14; O 3.92 1.78 1.48; Si 5.20 1.93 2.46; H 6.41 1.30 1.86; H 5.49 3.37 2.72; H 4.94 1.26 3.77; O 1.46 2.16 1.65; Si 1.88 3.63 2.27; H 2.68 3.46 3.51; H 0.61 4.32 2.61; H 2.64 4.45 1.30; O 2.78 0.77 -0.46; Si 4.01 1.44 -1.33; H 4.02 2.92 -1.23; H 3.78 1.06 -2.75; H 5.33 0.90 -0.91"}], "lowest_complexes_found": [{"what": "the reactants' complex", "enthalpy_over_the_free_reactants_at_298_K_kJ_mol": {"ωB97M-V": -30.7, "PW6B95-D3(BJ)": -32.5, "PBE0-D3(BJ)": -31.0, "r²SCAN-D4": -29.2, "range": "3.3 kJ/mol, 11% of their mean size", "signs": "agree"}, "entropy_at_298_K_J_mol_K": -199.8, "parting": ["Si–O 1.67 Å, order 1.00", "Si–N 1.69 Å, order 1.31"], "forming": ["Si–N 4.14 Å, order 0.00", "Si–O 3.78 Å, order 0.00"], "charge_on_the_first_reactants_atoms_e": 0.1}]}], "rates": {"°C": [100, 200, 300, 400], "log10_rate_constant_cm3_per_molecule_and_s": {"ωB97M-V": [-30.5, -28.0, -26.4, -25.2], "PW6B95-D3(BJ)": [-29.8, -27.5, -25.9, -24.8], "PBE0-D3(BJ)": [-30.2, -27.8, -26.2, -25.0], "r²SCAN-D4": [-30.8, -28.3, -26.6, -25.4], "range": [1.0, 0.8, 0.7, 0.6]}, "ωB97M-V_log10_chance_per_collision": [-20.9, -18.5, -16.9, -15.7], "ωB97M-V_limited_at_300_°C_by": "a saddle", "ωB97M-V_tunnelling_factor_at_the_highest_saddle": [1.0, 1.0, 1.0, 1.0]}, "run_times": ["search over shapes, conformers and spins, with the learned potential OrbMol-v2, 4 runs (16 to 21 atoms): 22 to 102 s each on 4 vCPUs (AMD EPYC, Intel Xeon).", "ωB97X-D3(BJ) relaxations and vibrations, and single points in four functionals, in PySCF, 2 runs (16 to 18 atoms): 289 to 464 s each on 8 vCPUs (AMD EPYC, Intel Xeon).", "ωB97X-D3(BJ) relaxations and vibrations, and single points in four functionals, in PySCF, 2 runs (19 to 21 atoms): 1,183 to 1,387 s each on 16 vCPUs (AMD EPYC).", "search for a reaction's path, with the learned potential OrbMol-v2, 2 runs (37 atoms): 2,921 to 3,728 s each on 16 vCPUs (AMD EPYC).", "ωB97X-D3(BJ) saddle search and vibrations, and single points in four functionals, in PySCF (37 atoms): 8,604 s on 32 vCPUs (Intel Xeon).", "ωB97X-D3(BJ) relaxation of a complex, its vibrations, and single points in four functionals, in PySCF (37 atoms): 6,405 s on 32 vCPUs (AMD EPYC).", "CCSD(T) in a triple-zeta basis, and MP2 in that and a quadruple-zeta one, in PySCF, 2 runs (16 to 18 atoms): 904 to 2,697 s each on 16 vCPUs (AMD EPYC).", "CCSD(T) in a triple-zeta basis, and MP2 in that and a quadruple-zeta one, in PySCF, 2 runs (19 to 21 atoms): 2,219 to 4,379 s each on 32 vCPUs (AMD EPYC)."]}